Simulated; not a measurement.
{"series": "On surfaces of Al₂O₃ that end in a halide, a metal atom takes 1 TMEDA", "what_changes": "the face or the site", "about": "These values are gathered from the members' own records, and the series may have further members that aren't given here. A pair of members is compared in the methods that have both. The methods disagree on it if two put it in opposite orders, each by more than any stated margin, and it's otherwise too close to tell if one is within that margin. Signs are counted likewise. A percentage is null where the mean size is within the margin. Agreement between methods doesn't show that they're right.", "quantities": [{"quantity": "the energy to take up the last ligand, in eV", "methods_and_checks": ["A model of a step in thermal atomic layer etching. Materials and reagents are varied systematically, so this pair needn't be a known or workable etch. Each value is the energy of its equation's right side less the left, so a large positive one is a very unfavourable step. What isn't in square brackets is a gas. Each gas is the one written molecule, though some would condense or form dimers, as those of Al and Ga do strongly. Plane-wave PAW DFT, with no zero-point terms. Learned potentials proposed the structures, r²SCAN+rVV10 converged them, and any other method is a single point on those. RPBE has no dispersion term, so can put a state that dispersion binds, as it does a large adsorbed molecule, far too high. This sort of step hasn't been checked against measurements on surfaces. With two or more ligands on the atom, one search alone can miss a far lower form. "], "members": [{"member": "amorphous Al₂O₃ with 7.2 F per nm²", "note": "[surface] + TMEDA → [Al with 1 TMEDA]. TMEDA is tetramethylethylenediamine. The whole face can rebuild to a lower form. Its own record lists a doubt.", "r²SCAN+rVV10": -2.18, "HSE06-D3(BJ)": -2.01, "rev-vdW-DF2": -1.94, "RPBE": -0.2, "ωB97M-V": -2.31}, {"member": "fluorinated α-Al₂O₃(0001), with 10.2 F per nm²", "note": "[surface] + TMEDA → [Al with 1 TMEDA]. It starts from a rebuilt surface, 0.97 eV below the prepared one in r²SCAN+rVV10, in which the Al atom has moved 5.5 Å and has 3 F and 3 O as neighbours. With 1 TMEDA, 1 of the surface's own F has gone to a new site, and that state's energy includes this, on which the methods can differ much. TMEDA is tetramethylethylenediamine. Its own record lists a doubt.", "r²SCAN+rVV10": -2.29, "HSE06-D3(BJ)": -2.18, "rev-vdW-DF2": -1.95, "RPBE": -0.13, "ωB97M-V": -2.39}, {"member": "fluorinated α-Al₂O₃(0001), with 15.3 F per nm²", "note": "[surface] + TMEDA → [Al with 1 TMEDA]. With 1 TMEDA, the Al atom has moved 1.8 Å from its site, and is already partly removed. TMEDA is tetramethylethylenediamine. By a learned potential, the surface with 1 TMEDA on its Al atom is metastable by about 0.3 eV. Its own record lists a doubt.", "r²SCAN+rVV10": -0.46, "HSE06-D3(BJ)": -0.35, "rev-vdW-DF2": -0.45, "RPBE": 0.73, "ωB97M-V": -0.62}], "agreement": {"margin": 0.03, "all methods but RPBE": {"on_each_member's_sign": {"agree": 3, "disagree": 0}, "on_each_pair's_order": {"agree": 2, "disagree": 0, "too_close_to_tell": 1}}, "all methods": {"on_each_member's_sign": {"agree": 2, "disagree": 1}, "on_each_pair's_order": {"agree": 2, "disagree": 1}}, "HSE06-D3(BJ) against r²SCAN+rVV10": {"on_each_member's_sign": {"agree": 3, "disagree": 0}, "on_each_pair's_order": {"agree": 3, "disagree": 0}, "mean_difference": 0.13, "mean_absolute_difference_as_percent_of_the_mean_size": 7.9, "mean_absolute_difference_in_changes_between_members_as_percent_of_their_mean_size": 3.3}, "rev-vdW-DF2 against r²SCAN+rVV10": {"on_each_member's_sign": {"agree": 3, "disagree": 0}, "on_each_pair's_order": {"agree": 2, "disagree": 0, "too_close_to_tell": 1}, "mean_difference": 0.197, "mean_absolute_difference_as_percent_of_the_mean_size": 12.0, "mean_absolute_difference_in_changes_between_members_as_percent_of_their_mean_size": 18.0}, "ωB97M-V against r²SCAN+rVV10": {"on_each_member's_sign": {"agree": 3, "disagree": 0}, "on_each_pair's_order": {"agree": 3, "disagree": 0}, "mean_difference": -0.13, "mean_absolute_difference_as_percent_of_the_mean_size": 7.9, "mean_absolute_difference_in_changes_between_members_as_percent_of_their_mean_size": 3.3}, "RPBE against r²SCAN+rVV10": {"on_each_member's_sign": {"agree": 2, "disagree": 1}, "on_each_pair's_order": {"agree": 2, "disagree": 1}, "mean_difference": 1.78, "mean_absolute_difference_as_percent_of_the_mean_size": 108.1, "mean_absolute_difference_in_changes_between_members_as_percent_of_their_mean_size": 53.0}}}, {"quantity": "the energy for the atom to leave with its ligands, in eV", "methods_and_checks": ["A model of a step in thermal atomic layer etching. Materials and reagents are varied systematically, so this pair needn't be a known or workable etch. Each value is the energy of its equation's right side less the left, so a large positive one is a very unfavourable step. What isn't in square brackets is a gas. Each gas is the one written molecule, though some would condense or form dimers, as those of Al and Ga do strongly. Plane-wave PAW DFT, with no zero-point terms. Learned potentials proposed the structures, r²SCAN+rVV10 converged them, and any other method is a single point on those. RPBE has no dispersion term, so can put a state that dispersion binds, as it does a large adsorbed molecule, far too high. This sort of step hasn't been checked against measurements on surfaces. With two or more ligands on the atom, one search alone can miss a far lower form. "], "members": [{"member": "amorphous Al₂O₃ with 7.2 F per nm²", "note": "[Al with 1 TMEDA] → [vacancy] + AlF₃(TMEDA). The whole face can rebuild to a lower form. Its own record lists a doubt.", "r²SCAN+rVV10": 3.2, "HSE06-D3(BJ)": 3.11, "rev-vdW-DF2": 2.71, "RPBE": 0.63, "ωB97M-V": 3.22}, {"member": "fluorinated α-Al₂O₃(0001), with 10.2 F per nm²", "note": "[Al with 1 TMEDA] → [vacancy] + AlF₃(TMEDA). It starts from a rebuilt surface, 0.97 eV below the prepared one in r²SCAN+rVV10, in which the Al atom has moved 5.5 Å and has 3 F and 3 O as neighbours. With 1 TMEDA, 1 of the surface's own F has gone to a new site, and that state's energy includes this, on which the methods can differ much. Its own record lists a doubt.", "r²SCAN+rVV10": 4.44, "HSE06-D3(BJ)": 4.36, "rev-vdW-DF2": 3.84, "RPBE": 1.67, "ωB97M-V": 4.45}, {"member": "fluorinated α-Al₂O₃(0001), with 15.3 F per nm²", "note": "[Al with 1 TMEDA] → [vacancy] + AlF₃(TMEDA). With 1 TMEDA, the Al atom has moved 1.8 Å from its site, and is already partly removed. By a learned potential, the surface with 1 TMEDA on its Al atom is metastable by about 0.3 eV. Its own record lists a doubt.", "r²SCAN+rVV10": 3.01, "HSE06-D3(BJ)": 2.84, "rev-vdW-DF2": 2.46, "RPBE": 0.4, "ωB97M-V": 3.05}], "agreement": {"margin": 0.03, "all methods but RPBE": {"on_each_member's_sign": {"agree": 3, "disagree": 0}, "on_each_pair's_order": {"agree": 3, "disagree": 0}}, "all methods": {"on_each_member's_sign": {"agree": 3, "disagree": 0}, "on_each_pair's_order": {"agree": 3, "disagree": 0}}, "HSE06-D3(BJ) against r²SCAN+rVV10": {"on_each_member's_sign": {"agree": 3, "disagree": 0}, "on_each_pair's_order": {"agree": 3, "disagree": 0}, "mean_difference": -0.113, "mean_absolute_difference_as_percent_of_the_mean_size": 3.2, "mean_absolute_difference_in_changes_between_members_as_percent_of_their_mean_size": 6.3}, "rev-vdW-DF2 against r²SCAN+rVV10": {"on_each_member's_sign": {"agree": 3, "disagree": 0}, "on_each_pair's_order": {"agree": 3, "disagree": 0}, "mean_difference": -0.547, "mean_absolute_difference_as_percent_of_the_mean_size": 15.4, "mean_absolute_difference_in_changes_between_members_as_percent_of_their_mean_size": 7.7}, "ωB97M-V against r²SCAN+rVV10": {"on_each_member's_sign": {"agree": 3, "disagree": 0}, "on_each_pair's_order": {"agree": 3, "disagree": 0}, "mean_difference": 0.0233, "mean_absolute_difference_as_percent_of_the_mean_size": 0.7, "mean_absolute_difference_in_changes_between_members_as_percent_of_their_mean_size": 2.1}, "RPBE against r²SCAN+rVV10": {"on_each_member's_sign": {"agree": 3, "disagree": 0}, "on_each_pair's_order": {"agree": 3, "disagree": 0}, "mean_difference": -2.65, "mean_absolute_difference_as_percent_of_the_mean_size": 74.6, "mean_absolute_difference_in_changes_between_members_as_percent_of_their_mean_size": 14.0}}}, {"quantity": "the energy of the whole removal from this site, in eV", "methods_and_checks": ["A model of a step in thermal atomic layer etching. Materials and reagents are varied systematically, so this pair needn't be a known or workable etch. Each value is the energy of its equation's right side less the left, so a large positive one is a very unfavourable step. What isn't in square brackets is a gas. Each gas is the one written molecule, though some would condense or form dimers, as those of Al and Ga do strongly. Plane-wave PAW DFT, with no zero-point terms. Learned potentials proposed the structures, r²SCAN+rVV10 converged them, and any other method is a single point on those. RPBE has no dispersion term, so can put a state that dispersion binds, as it does a large adsorbed molecule, far too high. This sort of step hasn't been checked against measurements on surfaces. With two or more ligands on the atom, one search alone can miss a far lower form. "], "members": [{"member": "amorphous Al₂O₃ with 7.2 F per nm²", "note": "[surface] + TMEDA → [vacancy] + AlF₃(TMEDA). The whole face can rebuild to a lower form. Its own record lists a doubt.", "r²SCAN+rVV10": 1.02, "HSE06-D3(BJ)": 1.1, "rev-vdW-DF2": 0.77, "RPBE": 0.43, "ωB97M-V": 0.92}, {"member": "fluorinated α-Al₂O₃(0001), with 10.2 F per nm²", "note": "[surface] + TMEDA → [vacancy] + AlF₃(TMEDA). It starts from a rebuilt surface, 0.97 eV below the prepared one in r²SCAN+rVV10, in which the Al atom has moved 5.5 Å and has 3 F and 3 O as neighbours. Its own record lists a doubt.", "r²SCAN+rVV10": 2.15, "HSE06-D3(BJ)": 2.17, "rev-vdW-DF2": 1.9, "RPBE": 1.54, "ωB97M-V": 2.06}, {"member": "fluorinated α-Al₂O₃(0001), with 15.3 F per nm²", "note": "[surface] + TMEDA → [vacancy] + AlF₃(TMEDA). Its own record lists a doubt.", "r²SCAN+rVV10": 2.55, "HSE06-D3(BJ)": 2.49, "rev-vdW-DF2": 2.01, "RPBE": 1.13, "ωB97M-V": 2.43}], "agreement": {"margin": 0.03, "all methods but RPBE": {"on_each_member's_sign": {"agree": 3, "disagree": 0}, "on_each_pair's_order": {"agree": 3, "disagree": 0}}, "all methods": {"on_each_member's_sign": {"agree": 3, "disagree": 0}, "on_each_pair's_order": {"agree": 2, "disagree": 1}}, "HSE06-D3(BJ) against r²SCAN+rVV10": {"on_each_member's_sign": {"agree": 3, "disagree": 0}, "on_each_pair's_order": {"agree": 3, "disagree": 0}, "mean_difference": 0.0133, "mean_absolute_difference_as_percent_of_the_mean_size": 2.8, "mean_absolute_difference_in_changes_between_members_as_percent_of_their_mean_size": 9.2}, "rev-vdW-DF2 against r²SCAN+rVV10": {"on_each_member's_sign": {"agree": 3, "disagree": 0}, "on_each_pair's_order": {"agree": 3, "disagree": 0}, "mean_difference": -0.347, "mean_absolute_difference_as_percent_of_the_mean_size": 18.2, "mean_absolute_difference_in_changes_between_members_as_percent_of_their_mean_size": 19.0}, "ωB97M-V against r²SCAN+rVV10": {"on_each_member's_sign": {"agree": 3, "disagree": 0}, "on_each_pair's_order": {"agree": 3, "disagree": 0}, "mean_difference": -0.103, "mean_absolute_difference_as_percent_of_the_mean_size": 5.4, "mean_absolute_difference_in_changes_between_members_as_percent_of_their_mean_size": 2.0}, "RPBE against r²SCAN+rVV10": {"on_each_member's_sign": {"agree": 3, "disagree": 0}, "on_each_pair's_order": {"agree": 2, "disagree": 1}, "mean_difference": -0.873, "mean_absolute_difference_as_percent_of_the_mean_size": 45.8, "mean_absolute_difference_in_changes_between_members_as_percent_of_their_mean_size": 54.2}}}]}